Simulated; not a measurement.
{"property": "how strain changes a point defect's energies", "host": "4H-SiC", "formula": "SiC", "defect": "Ga on a site of Si paired with O on a site of C", "symbol": "Ga_Si–O_C", "method": "Plane-wave PAW DFT, in a supercell of 400 sites with one k-point at Γ, Gaussian smearing of 0.01 eV and no symmetry, at 0 K and without vibrations, dispersion or spin–orbit coupling. Each charge starts from its own lowest site, structure and spin, which a search of many sites, rebonded shapes and random moves had found in r²SCAN and HSE06, without strain and with an older build. HSE06 relaxed the atoms to 0.005 eV/Å without strain, and to 0.01 at each strain of the series. DD-r²SCAN and r²SCAN each moved the atoms again, without strain. Each method has its own lattice and elastic constants, and its cutoff's middle is 510 eV in HSE06, 570 eV in DD-r²SCAN and 570 eV in r²SCAN. DD-r²SCAN is a dielectric-dependent global hybrid on r²SCAN, whose 15.1% of exact exchange is the inverse of r²SCAN's optical permittivity. G₀W₀ gives only the slope of the host's gap, on r²SCAN's orbitals and lattice and among 6×6×2 k-points. Each relaxed cell was searched for lower electronic states, with an open shell's net spin held. A strained one starts from the unstrained structure and magnetic order, so another form may come lower under strain. Dipoles come from the stress less the perfect supercell's, averaged over the defect's own symmetry. Charged formation energies have Kumagai and Oba's correction, with r²SCAN's static permittivity and its slope in the strain. Their dipoles take the band edge's own slope, in place of the program's estimated offset.", "known_error": "Against measurements, and as a share of their mean size, HSE06 missed the volumes of 12 dopants in Si, Ge, GaAs and diamond by 20% on average, the pressure shifts of 16 levels in Si, Ge, GaAs and InP by 19%, and the traceless dipoles of 6 defects in Si and diamond by 26%, with every clear sign right. Most of those levels' shifts are largely the band's own. No other host was checked, and so no oxide or nitride.", "definitions": "Strain and stress are positive in tension. The conventional cell's a lies along x and its b in the plane of x and y, and tensors are listed as xx, yy, zz, yz, xz and xy. The elastic dipole is minus the formation energy's slope in the strain, with the atoms' chemical potentials fixed. The relaxation volume is that energy's slope in the pressure, where 1 Å³ is 6.24 meV/GPa. It's the crystal's change of volume at a fixed number of sites. An atom's listed neighbours are only its nearest, and may leave out bonds that are over about a tenth longer. A charged defect's values depend on where its electrons go, and have the Fermi level tied to the valence band's top unless they name the conduction band. Where a strain splits either edge, dipoles and slopes take its mean, while the series takes the highest valence state and the lowest conduction one. Under biaxial strain the crystal is a film on the named plane with a free face, and under uniaxial stress a bar along the named direction with free sides, both by linear elasticity. Slopes are for the printed orientation under each equivalent plane or direction. The series takes at each sign the one that lowers the energy most, as if the defect could turn. Each charge is oriented and turned by itself, so the difference of two charges' printed slopes needn't be a level's. The values hold only for the printed form and its copies under the host's symmetry. Any form on an unlike site or along an unlike bond (basal instead of along c, or the reverse) wasn't strained, though it can lie close in energy and have slopes of the other sign.", "notes": ["At a biaxial strain of -2% in HSE06, the charge 0 may have changed its form, as an atom moved 0.33 Å.", "At a biaxial strain of -1% in HSE06, the charge 0 may have changed its form, as an atom moved 0.33 Å."], "host_crystal": {"space_group": "P6_3mc", "a_b_c_Å": {"HSE06": [3.073, 3.073, 10.056], "DD-r²SCAN": [3.069, 3.069, 10.048], "r²SCAN": [3.078, 3.078, 10.077]}, "volume_per_atom_Å3": {"HSE06": 10.28, "DD-r²SCAN": 10.25, "r²SCAN": 10.33}, "bulk_modulus_GPa": {"HSE06": 232, "DD-r²SCAN": 235, "r²SCAN": 227}, "elastic_constants_in_HSE06_GPa": {"C11": 528, "C12": 115, "C13": 57, "C33": 577, "C44": 171, "C66": 207}, "band_gap_eV": {"HSE06": 3.15, "DD-r²SCAN": 3.51, "r²SCAN": 2.61}, "gap_under_pressure_meV_per_GPa": {"HSE06": 2.3, "DD-r²SCAN": 3.0, "r²SCAN": 2.3, "G₀W₀": 4.4}, "dipole_to_add_per_unit_charge_for_the_conduction_band_in_HSE06_eV": [-2.6, -2.6, 6.8, 0.0, 0.0, 0.0]}, "states": [{"charge": 1, "net_spin_μB": 0, "structure_in_HSE06": {"point_group_within_0.1_Å": "3m", "in_words": "One Ga has 3 C at 1.94 Å and 1 O at 2.30 Å, and lies 0.20 Å from a site of Si, which in the perfect crystal has 4 neighbours at a mean 1.89 Å. One O has 3 Si at 1.90 Å, and lies 0.21 Å from a site of C, which in the perfect crystal has 4 neighbours at a mean 1.88 Å.", "nearest_atoms_Å": ["Ga 0.00 0.00 -1.15", "O 0.00 0.00 1.15", "Si 1.60 -0.92 1.61", "Si -1.60 -0.92 1.61", "Si 0.00 1.84 1.61", "C 1.63 -0.94 -1.60", "C 0.00 1.88 -1.60", "C -1.63 -0.94 -1.60"]}, "Bader_charges_and_volumes_in_HSE06": "Ga +1.36 e and 10.1 Å³; O -1.68 e and 12.8 Å³; the perfect host's C -2.87 e and 16.3 Å³; the perfect host's Si +2.87 e and 4.3 Å³", "elastic_dipole_eV": {"HSE06": [4.5, 4.5, 1.3, 0.0, 0.0, 0.0], "DD-r²SCAN": [4.2, 4.2, 1.0, 0.0, 0.0, 0.0], "r²SCAN": [4.5, 4.5, 1.1, 0.0, 0.0, 0.0]}, "relaxation_volume_Å3": {"HSE06": 2.4, "DD-r²SCAN": 2.1, "r²SCAN": 2.4}, "relaxation_volume_with_the_Fermi_level_at_the_conduction_band_Å3": {"HSE06": 2.7, "DD-r²SCAN": 2.6, "r²SCAN": 2.7}, "slopes_of_the_formation_energy": {"meV_per_%_of_biaxial_strain": {"(0 0 1)": {"HSE06": -88, "DD-r²SCAN": -82, "r²SCAN": -88}}, "meV_per_%_of_strain_under_uniaxial_stress": {"[1 0 0], [1 1 0], [0 1 0]": {"HSE06": -35, "DD-r²SCAN": -33, "r²SCAN": -35}}}}, {"charge": 0, "net_spin_μB": 1, "structure_in_HSE06": {"point_group_within_0.04_Å": "1", "in_words": "One O has 2 Si at 1.76 Å, and lies 0.36 Å from a site of C, which in the perfect crystal has 4 neighbours at a mean 1.88 Å. One Ga has 3 C at 1.95 to 1.96 Å and 1 O at 2.14 Å, and lies on a site of Si, which in the perfect crystal has 4 neighbours at a mean 1.89 Å. The largest moments, in μB, are 0.30 on Si.", "nearest_atoms_Å": ["Ga 0.14 -0.97 0.43", "O -0.14 0.97 -0.43", "Si -1.46 1.81 0.36", "Si 0.09 0.92 -2.18", "C 1.77 -1.78 -0.27", "C -1.49 -1.80 -0.28", "C 0.15 -0.85 2.39", "Si 1.91 1.91 0.50"]}, "Bader_charges_and_volumes_in_HSE06": "O -1.67 e and 12.4 Å³; Ga +1.38 e and 10.0 Å³", "elastic_dipole_eV": {"HSE06": [11.6, 4.5, 5.7, 1.1, 4.1, 1.4], "DD-r²SCAN": [12.8, 4.3, 5.8, 1.6, 4.9, 1.7], "r²SCAN": [11.6, 4.3, 5.6, 1.2, 4.3, 1.5]}, "relaxation_volume_Å3": {"HSE06": 5.0, "DD-r²SCAN": 5.2, "r²SCAN": 5.1}, "slopes_of_the_formation_energy": {"meV_per_%_of_biaxial_strain": {"(0 0 1)": {"HSE06": -150, "DD-r²SCAN": -161, "r²SCAN": -149}}, "meV_per_%_of_strain_under_uniaxial_stress": {"[1 0 0]": {"HSE06": -102, "DD-r²SCAN": -115, "r²SCAN": -103}, "[1 1 0]": {"HSE06": -52, "DD-r²SCAN": -56, "r²SCAN": -53}, "[0 1 0]": {"HSE06": -24, "DD-r²SCAN": -21, "r²SCAN": -23}}}}, {"charge": -1, "net_spin_μB": 0, "structure_in_HSE06": {"point_group_within_0.1_Å": "1", "in_words": "One O has 2 Si at 1.67 Å, and lies 0.72 Å from a site of C, which in the perfect crystal has 4 neighbours at a mean 1.88 Å. One Ga has 3 C at 1.98 to 2.06 Å and 1 O at 2.24 Å, and lies 0.15 Å from a site of Si, which in the perfect crystal has 4 neighbours at a mean 1.89 Å.", "nearest_atoms_Å": ["Ga 0.34 -0.92 0.55", "O -0.34 0.92 -0.55", "Si 0.11 0.80 -2.15", "Si -1.44 1.70 0.43", "C 1.88 -1.94 -0.17", "C 0.24 -1.00 2.53", "C -1.35 -1.87 -0.16"]}, "Bader_charges_and_volumes_in_HSE06": "O -1.72 e and 11.6 Å³; Ga +1.26 e and 10.5 Å³", "elastic_dipole_eV": {"HSE06": [15.0, -0.7, 15.2, 1.1, 6.7, -4.2], "DD-r²SCAN": [15.4, -1.2, 15.5, 0.9, 6.9, -4.9], "r²SCAN": [14.6, -0.7, 14.6, 1.2, 6.6, -3.5]}, "relaxation_volume_Å3": {"HSE06": 6.8, "DD-r²SCAN": 6.8, "r²SCAN": 6.7}, "relaxation_volume_with_the_Fermi_level_at_the_conduction_band_Å3": {"HSE06": 6.4, "DD-r²SCAN": 6.3, "r²SCAN": 6.4}, "slopes_of_the_formation_energy": {"meV_per_%_of_biaxial_strain": {"(0 0 1)": {"HSE06": -112, "DD-r²SCAN": -114, "r²SCAN": -113}}, "meV_per_%_of_strain_under_uniaxial_stress": {"[1 0 0]": {"HSE06": -139, "DD-r²SCAN": -145, "r²SCAN": -137}, "[1 1 0]": {"HSE06": 47, "DD-r²SCAN": 56, "r²SCAN": 37}, "[0 1 0]": {"HSE06": -41, "DD-r²SCAN": -47, "r²SCAN": -36}}}}], "levels": [{"transition": "(+1/0)", "notes": ["These charges' lowest forms are different centres, on unlike sites, along unlike axes or with their parts exchanged. So this level and its shifts hold only if the defect can move from one to the other."], "above_the_valence_band_eV": {"HSE06": 2.7, "DD-r²SCAN": 2.83, "r²SCAN": 2.22}, "growth_of_its_distance_from_the_valence_band_meV_per_GPa": {"HSE06": 17, "DD-r²SCAN": 19, "r²SCAN": 17}, "growth_of_its_distance_from_the_conduction_band_meV_per_GPa": {"HSE06": -14, "DD-r²SCAN": -16, "r²SCAN": -15}}, {"transition": "(0/-1)", "above_the_valence_band_eV": {"HSE06": 2.93, "DD-r²SCAN": 3.13, "r²SCAN": 2.55}, "growth_of_its_distance_from_the_valence_band_meV_per_GPa": {"HSE06": 11, "DD-r²SCAN": 10, "r²SCAN": 10}, "growth_of_its_distance_from_the_conduction_band_meV_per_GPa": {"HSE06": -9, "DD-r²SCAN": -7, "r²SCAN": -8}}], "agreement_of_the_methods": "Each of the defect's volumes and slopes has 3 methods. Of the 19 that aren't close to zero, they agree on every sign, and their range is a median 8% of the largest size. They agree on the order of the charges' volumes.", "series_in_HSE06": {"hydrostatic_pressure": {"volume_change_%": [-1.5, 0.0, 1.5], "pressure_GPa": [3.6, 0.0, -3.38], "band_gap_eV": [3.153, 3.146, 3.138], "charge_+1": {"change_in_formation_energy_meV": [51, 0, -52], "the_same_at_the_conduction_band_meV": [58, 0, -60], "mean_distance_from_Ga_to_its_3_nearest_C_Å": [1.928, 1.937, 1.945], "mean_distance_from_O_to_its_3_nearest_Si_Å": [1.891, 1.9, 1.908]}, "charge_0": {"change_in_formation_energy_meV": [107, 0, -111], "mean_distance_from_O_to_its_2_nearest_Si_Å": [1.766, 1.762, 1.761], "mean_distance_from_Ga_to_its_3_nearest_C_Å": [1.948, 1.958, 1.967]}, "charge_-1": {"change_in_formation_energy_meV": [146, 0, -148], "mean_distance_from_O_to_its_2_nearest_Si_Å": [1.665, 1.669, 1.672], "mean_distance_from_Ga_to_its_3_nearest_C_Å": [1.998, 2.007, 2.015]}, "(+1/0)_between_different_centres_above_the_valence_band_eV": [2.755, 2.699, 2.641], "(0/-1)_above_the_valence_band_eV": [2.974, 2.934, 2.897]}, "biaxial_strain_on_(0 0 1)": {"strain_%": [-2.0, -1.0, 0.0, 1.0, 2.0], "stress_GPa": [-13.7, -6.58, 0.0, 6.06, 11.62], "volume_change_per_unit_strain": 1.8, "band_gap_eV": [2.986, 3.073, 3.146, 3.145, 3.042], "rise_of_the_valence_top_beyond_its_mean_slope_meV": [13, 3, 0, 64, 161], "charge_+1": {"change_in_formation_energy_meV": [179, 89, 0, -28, -28], "the_same_at_the_conduction_band_meV": [19, 16, 0, -29, -132], "mean_distance_from_Ga_to_its_3_nearest_C_Å": [1.907, 1.921, 1.937, 1.953, 1.969], "mean_distance_from_O_to_its_3_nearest_Si_Å": [1.86, 1.88, 1.9, 1.921, 1.944]}, "charge_0": {"change_in_formation_energy_meV": [162, 101, 0, -162, -346], "mean_distance_from_O_to_its_2_nearest_Si_Å": [1.894, 1.896, 1.762, 1.756, 1.752], "mean_distance_from_Ga_to_its_3_nearest_C_Å": [1.931, 1.94, 1.958, 1.967, 1.976]}, "charge_-1": {"change_in_formation_energy_meV": [134, 90, 0, -196, -476], "mean_distance_from_O_to_its_2_nearest_Si_Å": [1.662, 1.664, 1.669, 1.685, 1.706], "mean_distance_from_Ga_to_its_3_nearest_C_Å": [1.992, 2.001, 2.007, 2.0, 1.994]}, "(+1/0)_between_different_centres_above_the_valence_band_eV": [2.682, 2.712, 2.699, 2.565, 2.381], "(0/-1)_above_the_valence_band_eV": [2.907, 2.923, 2.934, 2.901, 2.804]}, "uniaxial_stress_along_[1 0 0]_unless_another_is_named": {"strain_%": [-1.0, 0.0, 1.0], "stress_GPa": [-5.12, 0.0, 4.87], "volume_change_per_unit_strain": 0.71, "band_gap_eV": [3.04, 3.146, 3.069], "rise_of_the_valence_top_beyond_its_mean_slope_meV": [55, 0, 50], "charge_+1": {"change_in_formation_energy_meV": [86, 0, 12], "the_same_at_the_conduction_band_meV": [-20, 0, -65], "mean_distance_from_Ga_to_its_3_nearest_C_Å": [1.931, 1.937, 1.943], "mean_distance_from_O_to_its_3_nearest_Si_Å": [1.892, 1.9, 1.909]}, "charge_0": {"direction": ["[0 1 0]", null, "[1 0 0]"], "change_in_formation_energy_meV": [20, 0, -113], "mean_distance_from_O_to_its_2_nearest_Si_Å": [1.76, 1.762, 1.754], "mean_distance_from_Ga_to_its_3_nearest_C_Å": [1.955, 1.958, 1.965]}, "charge_-1": {"direction": ["[1 1 0]", null, "[1 0 0]"], "change_in_formation_energy_meV": [-118, 0, -197], "mean_distance_from_O_to_its_2_nearest_Si_Å": [1.661, 1.669, 1.672], "mean_distance_from_Ga_to_its_3_nearest_C_Å": [2.014, 2.007, 2.012]}, "(+1/0)_between_different_centres_above_the_valence_band_eV": [2.633, 2.699, 2.575], "(0/-1)_above_the_valence_band_eV": [2.797, 2.934, 2.851]}}, "run_times": ["HSE06 relaxation and search for lower states of the perfect supercell, in the DFT code (400 atoms): 40 s on one H200.", "HSE06 relaxation and search for lower states, in the DFT code, 3 runs (400 atoms): 45 to 80 s each on one H100.", "HSE06 relaxations and searches for lower states under strain of the perfect supercell, in the DFT code, 3 runs (400 atoms): 72 to 78 s each on one H200.", "HSE06 relaxations and searches for lower states under strain of the perfect supercell, in the DFT code, 2 runs (400 atoms): 73 to 140 s each on one H100.", "HSE06 relaxations and searches for lower states under strain, in the DFT code, 3 runs (400 atoms): 288 to 391 s each on one H100.", "DD-r²SCAN relaxation and search for lower states of the perfect supercell, in the DFT code (400 atoms): 55 s on one H200.", "DD-r²SCAN relaxation and search for lower states, in the DFT code, 3 runs (400 atoms): 57 to 62 s each on one H100.", "r²SCAN relaxation and search for lower states of the perfect supercell, in the DFT code (400 atoms): 135 s on 16 vCPUs (AMD EPYC).", "r²SCAN relaxation and search for lower states, in the DFT code, 3 runs (400 atoms): 257 to 309 s each on 16 vCPUs (AMD EPYC 9755, Intel Xeon 6975P-C)."]}